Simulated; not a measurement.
{"series": "The size of Be on a site of C in crystals with a gap, at the charge -2", "what_changes": "the host", "about": "These values are gathered from the members' own records, and the series may have further members that aren't given here. A pair of members is compared in the methods that have both. The methods disagree on it if two put it in opposite orders, each by more than any stated margin, and it's otherwise too close to tell if one is within that margin. Signs are counted likewise. A percentage is null where the mean size is within the margin. Agreement between methods doesn't show that they're right.", "quantities": [{"quantity": "the relaxation volume with the Fermi level tied to the valence band's edge, in Å³", "methods_and_checks": ["Plane-wave PAW DFT, from supercells' stresses, with each method on its own lattice. Against measurements, and as a share of their mean size, HSE06 missed the volumes of 12 dopants in Si, Ge, GaAs and diamond by 20% on average, the pressure shifts of 16 levels in Si, Ge, GaAs and InP by 19%, and the traceless dipoles of 6 defects in Si and diamond by 26%, with every clear sign right. Most of those levels' shifts are largely the band's own. No other host was checked, and so no oxide or nitride."], "members": [{"member": "4H-SiC", "note": "The search met a lower arrangement of the same atoms, as another defect or with the host rebuilt, so this one is only metastable.", "HSE06": 10.8, "DD-r²SCAN": 11.0, "r²SCAN": 10.9}, {"member": "diamond", "HSE06": 4.0, "DD-r²SCAN": 4.1, "r²SCAN": 4.1}], "agreement": {"margin": 0.7, "all methods": {"on_each_member's_sign": {"agree": 2, "disagree": 0}, "on_each_pair's_order": {"agree": 1, "disagree": 0}}, "DD-r²SCAN against HSE06": {"on_each_member's_sign": {"agree": 2, "disagree": 0}, "on_each_pair's_order": {"agree": 1, "disagree": 0}, "mean_difference": 0.15, "mean_absolute_difference_as_percent_of_the_mean_size": 2.0, "mean_absolute_difference_in_changes_between_members_as_percent_of_their_mean_size": 1.5}, "r²SCAN against HSE06": {"on_each_member's_sign": {"agree": 2, "disagree": 0}, "on_each_pair's_order": {"agree": 1, "disagree": 0}, "mean_difference": 0.1, "mean_absolute_difference_as_percent_of_the_mean_size": 1.4, "mean_absolute_difference_in_changes_between_members_as_percent_of_their_mean_size": 0.0}}}]}